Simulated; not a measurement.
{"material": "Fd-3m MgCu₂(110) on R-3m KDyS₂(10-14)", "family": "metals on semiconductors and insulators", "design": {"substrate": "KDyS2", "film": "MgCu2", "fit": 1}, "method": "One abrupt interface between two stoichiometric slabs in vacuum, at 0 K, with the film strained to the substrate. Indices are on the axes of each space group's standard setting. Each crystal was relaxed beforehand in r²SCAN+rVV10 in VASP. The learned potential PET-MAD ranked its faces and endings, and with D3 chose the arrangement, and but for magnetic metals and some other magnets set the film's thinning and inner displacements and each slab's far face, which DFT holds as they are. r²SCAN+rVV10 in our DFT code (PAW, 480 eV, dipole correction) relaxed up to 6 Å on each side of the interface, and the same atoms of each slab alone, for up to three pairs of endings. The values are those of the pair with the highest work of separation less the cost of its two cuts, which is the potential's less what the bare slabs gain in DFT. Band edges are those of the unstrained bulk crystals in HSE06, plus any spin–orbit shift from r²SCAN in VASP, lined up by the atoms' potentials in each slab's middle, and followed to the interface along any field there.", "check_against_measurements": {"summary": "The barriers were compared with published measurements on 249 pairs, whatever face was measured and with a pair's two barriers related by its measured gap, and were 0.45 eV off for electrons and 0.53 for holes (root mean square), with the largest misses on wide gaps. Their differences between two substrates under one metal beat predicting none, though for electrons only narrowly without the gaps of over 5 eV, but those between two metals on one substrate didn't: they were 0.44 eV off against 0.38, though 70% of those measured at 0.2 eV or more had the right sign. The works were compared with those of 62 pairs, mostly from liquid drops on ceramics or glass and then raised by 28% (the median by which the solid metals' calculated surface energies exceed their liquids' measured surface tensions), and were 0.76 J/m² too high on average, most of all on nitrides, SiC and diamond, and their differences were worse than predicting none (1.04 against 0.54 J/m²). The dipole is unchecked. Where two metals' barriers were calculated to differ by 0.65 eV or more, the measured difference was typically a third of that, so a ranking of metals is the calculation's, and may not hold in real contacts. The 25 electron barriers that were calculated at 0.6 eV or less, with 1.5 eV or more for holes, were 0.5 eV too low on average. About a fifth of the library was added after this comparison: most of its magnets, ordered alloys and semimetals, every crystal of over 24 atoms, and those with Pr, Nd or a noble gas. Eleven electron barriers with those metals, seven of them Cr's, were then 0.77 eV off, or 0.43 without Cr on BN, which was 2.2 eV too low. Three more were stopped unfinished.", "properties": {"electron barrier": {"bar": "missed, with an error in a change of substrate of 0.63 eV, against a bar of 0.40 and 1.31 for predicting no change", "least_change_taken_as_resolved": "0.65 eV"}, "hole barrier": {"bar": "missed, with an error in a change of substrate of 0.80 eV, against a bar of 0.40 and 1.71 for predicting no change", "least_change_taken_as_resolved": "0.8 eV"}}, "failed": {"a barrier's change between two metals on one substrate": "an error of 0.44 eV, against a bar of 0.40 and 0.38 for predicting no change", "work of separation": "an error in a change of 1.04 J/m², against a bar of 0.45 and 0.54 for predicting no change"}}, "known_limit": "Against measurements of liquid metals on crystals with a gap, this method's works of separation did worse than predicting no change. They are those of ideal, clean faces, and can be many times the measured ones, above all on diamond, SiC and nitrides. Where our DFT code holds a lanthanide's 4f shell in the core, it uses pslibrary's PAW files with an added f projector. That projector was set by agreement with VASP, so a repeat in VASP isn't wholly independent.", "warnings": ["The 4f electrons of Dy are held in the core, as for a trivalent atom, by pslibrary's PAW files with an added f projector that was set by agreement with VASP.", "Nothing tests how far the two crystals would react in time, or whether this interface could be grown. Other faces, endings or oxygen contents can give very different values."], "substrate": {"formula": "KDyS2", "space_group": "R-3m", "lattice_lengths_A": [4.018, 4.018, 21.822], "face": "(10-14)", "cells_in_the_ending": 1, "outer_planes_before_relaxing": "KDyS, S at 0.4 Å, KDyS at 3.1 Å", "on_the_relaxed_bare_face": "each element's outermost atom lies at a depth of 0.0 Å for K, 0.0 Å for S and 0.4 Å for Dy", "hse06_gap_eV": 3.16, "r2scan_rvv10_gap_without_spin_orbit_coupling_eV": 2.63, "spin_orbit_coupling_included": true, "bare_ionisation_energy_eV": 5.37, "bare_electron_affinity_eV": 2.21}, "film": {"formula": "MgCu2", "space_group": "Fd-3m", "lattice_lengths_A": [6.94, 6.94, 6.94], "face": "(110)", "cells_in_the_ending": 1, "outer_planes_before_relaxing": "Cu₂, Mg₂Cu₂ at 1.2 Å, Cu₂ at 2.5 Å", "on_the_relaxed_bare_face": "each element's outermost atom lies at a depth of 0.0 Å for Cu and 1.0 Å for Mg", "note": "The lattice lengths are the unstrained crystal's, and the bare levels the strained film's.", "bare_work_function_eV": 4.12}, "fit": "3 cells of MgCu₂(110) on 3 of KDyS₂(10-14), with [1-1-2] along [20-2-1], in 104.0 Å² and 174 atoms; the film is strained by +1.5% and +0.3% in the plane and −0.5% along its normal", "values": {"electron_barrier_eV": 0.61, "hole_barrier_eV": 2.55, "work_of_separation_J_per_m2": 1.1, "shortest_distance_across_A": 2.22, "interface_dipole_eV": 1.29}, "standard_errors": {}, "definitions": {"electron_barrier_eV": "The substrate's conduction edge less the Fermi level.", "hole_barrier_eV": "The Fermi level less the substrate's valence edge.", "work_of_separation_J_per_m2": "The energy to part the interface into two relaxed slabs, with the film still strained.", "shortest_distance_across_A": "The shortest distance between an atom of the substrate and one of the film.", "interface_dipole_eV": "How far joining raises the film's levels against the substrate's, from where a common vacuum level puts them."}, "search": ["the learned potential PET-MAD, with D3's dispersion, relaxed 32 placings of 3 pairs of endings, and has a work of separation of 1.30 J/m² for this one", "KDyS₂ ends, before relaxing and in one cell of its face, in KDyS, S at 0.4 Å, KDyS at 3.1 Å", "MgCu₂ ends, before relaxing and in one cell of its face, in Cu₂, Mg₂Cu₂ at 1.2 Å, Cu₂ at 2.5 Å", "the potential has no spin, and was given Y in place of Dy"], "other_endings": ["in the same DFT with MgCu₂ ending in Mg₂Cu₂, Cu₂ at 1.2 Å, Mg₂Cu₂ at 2.5 Å, which ranks 0.23 J/m² behind: electron barrier 0.62 eV, hole barrier 2.54 eV, dipole +1.15 eV and work of separation 0.86 J/m², with a bare work function of 3.98 eV for MgCu₂ and Cu–S nearest across (its joined cell's furthest atom, of Cu, moved 0.38 Å)", "in the same DFT with MgCu₂ ending in Cu, Mg₂Cu₂ at 1.2 Å, Cu₂ at 2.5 Å (the cut goes through a plane of Cu₂, and leaves it partly filled, with Cu), which ranks 0.34 J/m² behind: electron barrier 0.54 eV, hole barrier 2.62 eV, dipole +1.31 eV and work of separation 0.77 J/m², with a bare work function of 4.06 eV for MgCu₂ and Cu–S nearest across (its joined cell's furthest atom, of S, moved 0.56 Å)"], "bonding": "shortest distance across 2.22 Å (Cu–S, the film's atom first); contacts within 1.17 times their covalent radii and 0.7 Å of both atoms' shortest: Cu–S 5.8 per nm² at 2.22–2.45 Å, Cu–Dy 4.8 per nm² at 2.92–3.76 Å, Cu–K 1.0 per nm² at 3.26 Å, Mg–K 1.9 per nm² at 3.44 Å, Mg–Dy 2.9 per nm² at 3.48–3.61 Å", "structure": {"cell_A": [[0.0, 8.628, 0.0], [-12.055, 0.0, 0.0], [0.0, 0.0, 44.8]], "symbols": "S K Dy S S K Dy S S K Dy S S K Dy S S K Dy S S K Dy S S K Dy S S K Dy S S K Dy S S K Dy S S K Dy S S K Dy S S K Dy S S K Dy S S K Dy S S K Dy S S K Dy S S K Dy S S K Dy S S K Dy S S K Dy S Mg Mg Cu Cu Cu Cu Mg Mg Cu Cu Cu Cu Mg Mg Cu Cu Cu Cu Mg Mg Cu Cu Cu Cu Mg Mg Cu Cu Cu Cu Mg Mg Cu Cu Cu Cu Mg Mg Cu Cu Cu Cu Mg Mg Cu Cu Cu Cu Mg Mg Cu Cu Cu Cu Mg Mg Cu Cu Cu Cu Mg Mg Cu Cu Cu Cu Mg Mg Cu Cu Cu Cu Mg Mg Cu Cu Cu Cu Mg Mg Cu Cu Cu Cu Mg Mg Cu Cu Cu Cu", "substrate_atoms": 84, "positions_from_the_learned_potential_A": [[-6.02, 8.45, 7.11], [-8.03, 5.97, 7.12], [-8.04, 1.56, 7.5], [-6.03, 3.48, 7.47], [-8.04, 1.69, 10.14], [-6.03, 7.85, 10.22], [-6.03, 3.6, 10.22], [-8.04, 5.45, 10.39], [-6.03, 3.58, 12.99], [-8.04, 1.14, 13.17], [-8.04, 5.46, 13.17], [-6.03, 7.33, 13.35], [-8.04, 5.45, 15.93], [-6.03, 3.01, 16.11], [-6.03, 7.33, 16.11], [-8.04, 0.57, 16.29], [-6.03, 7.33, 18.86], [-8.04, 4.88, 19.04], [-8.04, 0.57, 19.04], [-6.03, 2.44, 19.22], [-8.05, 0.56, 21.83], [-6.01, 6.74, 21.9], [-6.01, 2.41, 21.97], [-8.03, 4.32, 22.14], [-5.99, 2.36, 24.79], [-8.0, 8.62, 24.92], [-7.94, 4.3, 24.84], [-6.03, 6.15, 24.88], [-2.01, 8.45, 7.11], [-4.01, 5.97, 7.12], [-4.02, 1.56, 7.5], [-2.01, 3.48, 7.47], [-4.02, 1.69, 10.14], [-2.01, 7.85, 10.22], [-2.01, 3.6, 10.22], [-4.02, 5.45, 10.39], [-2.01, 3.58, 12.99], [-4.02, 1.14, 13.17], [-4.02, 5.46, 13.17], [-2.01, 7.33, 13.35], [-4.02, 5.45, 15.93], [-2.01, 3.01, 16.11], [-2.01, 7.33, 16.11], [-4.02, 0.57, 16.29], [-2.01, 7.33, 18.86], [-4.02, 4.88, 19.04], [-4.02, 0.57, 19.04], [-2.01, 2.44, 19.22], [-4.01, 0.55, 21.79], [-2.01, 6.74, 21.87], [-2.01, 2.45, 21.94], [-4.03, 4.29, 22.18], [-2.07, 2.4, 24.68], [-4.01, 8.54, 24.85], [-3.99, 4.36, 24.94], [-1.98, 6.22, 24.82], [-10.04, 8.45, 7.11], [-12.05, 5.97, 7.12], [-0.0, 1.56, 7.5], [-10.04, 3.48, 7.47], [-12.05, 1.69, 10.14], [-10.04, 7.85, 10.22], [-10.05, 3.6, 10.22], [-0.0, 5.45, 10.39], [-10.05, 3.58, 12.99], [-12.06, 1.14, 13.17], [-12.06, 5.46, 13.17], [-10.05, 7.33, 13.35], [-12.06, 5.45, 15.93], [-10.05, 3.01, 16.11], [-10.05, 7.33, 16.11], [-12.06, 0.57, 16.29], [-10.05, 7.33, 18.86], [-12.06, 4.88, 19.04], [-12.06, 0.57, 19.04], [-10.05, 2.44, 19.22], [-12.05, 0.57, 21.81], [-10.06, 6.76, 22.03], [-10.05, 2.46, 21.99], [-12.05, 4.32, 22.23], [-10.04, 2.55, 24.79], [-0.03, 0.09, 24.84], [-0.12, 4.28, 25.02], [-10.06, 6.1, 25.63], [-4.44, 3.26, 37.69], [-7.58, 3.1, 37.68], [-10.03, 1.75, 37.58], [-8.02, 0.31, 37.61], [-6.06, 5.25, 36.7], [-5.96, 1.11, 36.7], [-8.53, 1.72, 35.3], [-7.5, 7.52, 35.31], [-6.01, 3.18, 35.37], [-8.02, 4.62, 35.37], [-6.0, 1.03, 34.19], [-6.01, 5.34, 34.19], [-4.5, 3.18, 32.97], [-7.51, 3.18, 32.97], [-10.02, 1.74, 32.97], [-8.01, 0.31, 32.97], [-6.01, 5.36, 31.75], [-6.02, 1.02, 31.73], [-8.52, 1.73, 30.58], [-7.52, 7.51, 30.56], [-6.0, 3.21, 30.58], [-8.03, 4.61, 30.58], [-5.99, 1.13, 29.27], [-6.04, 5.38, 29.33], [-4.47, 3.29, 28.23], [-7.54, 3.22, 28.2], [-10.09, 1.63, 28.09], [-8.01, 0.32, 28.16], [-6.04, 5.42, 26.99], [-5.96, 1.42, 26.92], [-8.46, 6.14, 37.69], [-11.6, 5.98, 37.68], [-1.99, 4.62, 37.58], [-12.04, 3.18, 37.61], [-10.08, 8.13, 36.7], [-9.97, 3.99, 36.7], [-0.49, 4.59, 35.3], [-11.52, 1.77, 35.31], [-10.03, 6.06, 35.37], [-12.03, 7.5, 35.37], [-10.02, 3.9, 34.19], [-10.03, 8.22, 34.19], [-8.52, 6.06, 32.97], [-11.53, 6.06, 32.97], [-1.99, 4.62, 32.97], [-12.03, 3.18, 32.97], [-10.01, 8.2, 31.77], [-10.04, 3.88, 31.73], [-0.49, 4.59, 30.58], [-11.52, 1.76, 30.58], [-10.04, 6.03, 30.53], [-12.03, 7.48, 30.6], [-10.02, 3.86, 29.28], [-10.01, 8.2, 29.37], [-8.47, 6.03, 28.13], [-11.59, 5.92, 28.16], [-2.01, 4.59, 28.15], [-0.0, 3.17, 28.07], [-10.1, 7.88, 27.08], [-9.93, 3.76, 26.89], [-0.43, 0.38, 37.69], [-3.56, 0.23, 37.68], [-6.01, 7.5, 37.58], [-4.0, 6.06, 37.61], [-2.04, 2.38, 36.7], [-1.94, 6.86, 36.7], [-4.51, 7.47, 35.3], [-3.48, 4.65, 35.31], [-1.99, 0.31, 35.37], [-4.0, 1.75, 35.37], [-1.99, 6.78, 34.19], [-1.99, 2.47, 34.19], [-0.48, 0.3, 32.97], [-3.5, 0.31, 32.97], [-6.01, 7.5, 32.97], [-4.0, 6.06, 32.97], [-1.98, 2.48, 31.74], [-2.0, 6.76, 31.74], [-4.51, 7.49, 30.59], [-3.48, 4.66, 30.61], [-1.99, 0.3, 30.61], [-4.0, 1.76, 30.59], [-1.96, 6.8, 29.31], [-1.99, 2.41, 29.29], [-0.49, 0.28, 28.24], [-3.51, 0.31, 28.24], [-5.96, 7.62, 28.14], [-3.99, 6.09, 28.19], [-2.12, 2.42, 26.93], [-1.93, 6.74, 26.96]], "relaxed_positions_A": [[-6.02, 8.45, 7.11], [-8.03, 5.97, 7.12], [-8.04, 1.56, 7.5], [-6.03, 3.48, 7.47], [-8.04, 1.69, 10.14], [-6.03, 7.85, 10.22], [-6.03, 3.6, 10.22], [-8.04, 5.45, 10.39], [-6.03, 3.58, 12.99], [-8.04, 1.14, 13.17], [-8.04, 5.46, 13.17], [-6.03, 7.33, 13.35], [-8.04, 5.45, 15.93], [-6.03, 3.01, 16.11], [-6.03, 7.33, 16.11], [-8.04, 0.57, 16.29], [-6.03, 7.33, 18.86], [-8.04, 4.88, 19.04], [-8.04, 0.57, 19.04], [-6.03, 2.44, 19.22], [-8.05, 0.56, 21.8], [-6.01, 6.74, 21.91], [-6.01, 2.41, 21.98], [-8.02, 4.31, 22.13], [-6.0, 2.35, 24.76], [-8.01, 8.63, 24.9], [-7.94, 4.3, 24.83], [-6.02, 6.14, 24.89], [-2.01, 8.45, 7.11], [-4.01, 5.97, 7.12], [-4.02, 1.56, 7.5], [-2.01, 3.48, 7.47], [-4.02, 1.69, 10.14], [-2.01, 7.85, 10.22], [-2.01, 3.6, 10.22], [-4.02, 5.45, 10.39], [-2.01, 3.58, 12.99], [-4.02, 1.14, 13.17], [-4.02, 5.46, 13.17], [-2.01, 7.33, 13.35], [-4.02, 5.45, 15.93], [-2.01, 3.01, 16.11], [-2.01, 7.33, 16.11], [-4.02, 0.57, 16.29], [-2.01, 7.33, 18.86], [-4.02, 4.88, 19.04], [-4.02, 0.57, 19.04], [-2.01, 2.44, 19.22], [-4.01, 0.56, 21.77], [-2.01, 6.74, 21.88], [-2.01, 2.46, 21.96], [-4.03, 4.29, 22.18], [-2.05, 2.4, 24.68], [-4.0, 8.56, 24.84], [-3.99, 4.34, 24.95], [-1.99, 6.21, 24.83], [-10.04, 8.45, 7.11], [-12.05, 5.97, 7.12], [0.0, 1.56, 7.5], [-10.04, 3.48, 7.47], [-12.05, 1.69, 10.14], [-10.04, 7.85, 10.22], [-10.05, 3.6, 10.22], [-0.0, 5.45, 10.39], [-10.05, 3.58, 12.99], [-12.06, 1.14, 13.17], [-12.06, 5.46, 13.17], [-10.05, 7.33, 13.35], [-12.06, 5.45, 15.93], [-10.05, 3.01, 16.11], [-10.05, 7.33, 16.11], [-12.06, 0.57, 16.29], [-10.05, 7.33, 18.86], [-12.06, 4.88, 19.04], [-12.06, 0.57, 19.04], [-10.05, 2.44, 19.22], [-12.05, 0.57, 21.78], [-10.06, 6.76, 22.07], [-10.05, 2.47, 22.0], [-12.06, 4.32, 22.22], [-10.03, 2.54, 24.77], [-0.03, 0.08, 24.83], [-0.11, 4.29, 25.02], [-10.04, 6.15, 25.49], [-4.44, 3.26, 37.69], [-7.58, 3.1, 37.69], [-10.03, 1.74, 37.59], [-8.02, 0.3, 37.61], [-6.06, 5.25, 36.71], [-5.96, 1.11, 36.7], [-8.53, 1.71, 35.31], [-7.5, 7.52, 35.31], [-6.01, 3.18, 35.37], [-8.02, 4.62, 35.38], [-6.0, 1.02, 34.2], [-6.01, 5.34, 34.2], [-4.5, 3.17, 32.97], [-7.51, 3.18, 32.97], [-10.02, 1.74, 32.97], [-8.01, 0.3, 32.97], [-6.01, 5.35, 31.75], [-6.03, 1.0, 31.72], [-8.52, 1.73, 30.57], [-7.52, 7.5, 30.55], [-6.01, 3.2, 30.6], [-8.04, 4.61, 30.59], [-5.99, 1.13, 29.27], [-6.04, 5.39, 29.34], [-4.47, 3.29, 28.23], [-7.54, 3.21, 28.19], [-10.1, 1.62, 28.1], [-8.01, 0.33, 28.15], [-6.04, 5.4, 27.01], [-5.97, 1.42, 26.92], [-8.46, 6.13, 37.69], [-11.6, 5.97, 37.69], [-1.99, 4.62, 37.59], [-12.04, 3.18, 37.61], [-10.08, 8.12, 36.71], [-9.97, 3.98, 36.7], [-0.49, 4.59, 35.31], [-11.52, 1.76, 35.31], [-10.03, 6.06, 35.37], [-12.03, 7.49, 35.38], [-10.02, 3.9, 34.2], [-10.03, 8.21, 34.2], [-8.52, 6.05, 32.97], [-11.53, 6.06, 32.97], [-1.99, 4.61, 32.97], [-12.03, 3.18, 32.97], [-10.01, 8.2, 31.76], [-10.05, 3.88, 31.73], [-0.49, 4.59, 30.59], [-11.53, 1.75, 30.57], [-10.04, 6.03, 30.53], [-12.02, 7.47, 30.59], [-10.03, 3.84, 29.28], [-10.01, 8.18, 29.35], [-8.48, 6.02, 28.14], [-11.58, 5.93, 28.18], [-2.01, 4.59, 28.14], [-0.0, 3.17, 28.06], [-10.09, 7.88, 27.06], [-9.94, 3.75, 26.89], [-0.43, 0.38, 37.69], [-3.56, 0.22, 37.69], [-6.01, 7.49, 37.59], [-4.0, 6.05, 37.61], [-2.04, 2.37, 36.71], [-1.94, 6.86, 36.7], [-4.51, 7.46, 35.31], [-3.48, 4.64, 35.31], [-1.99, 0.3, 35.37], [-4.0, 1.74, 35.38], [-1.99, 6.77, 34.2], [-1.99, 2.46, 34.2], [-0.48, 0.3, 32.97], [-3.49, 0.3, 32.97], [-6.01, 7.49, 32.97], [-4.0, 6.05, 32.97], [-1.97, 2.48, 31.73], [-2.0, 6.76, 31.75], [-4.51, 7.5, 30.58], [-3.48, 4.65, 30.61], [-1.99, 0.3, 30.61], [-4.0, 1.76, 30.59], [-1.96, 6.78, 29.33], [-1.99, 2.41, 29.3], [-0.49, 0.28, 28.23], [-3.5, 0.31, 28.23], [-5.97, 7.62, 28.14], [-4.0, 6.07, 28.2], [-2.11, 2.42, 26.93], [-1.94, 6.75, 26.98]], "largest_force_eV_per_A": 0.051}, "run_times": ["structure search with the learned potential PET-MAD and D3 (174 atoms): 252 s on 16 vCPUs (AMD EPYC).", "r²SCAN+rVV10 potentials and edges of a bulk crystal in our DFT code (4 atoms): 7 s on 16 vCPUs (AMD EPYC).", "HSE06 band edges of a bulk crystal in our DFT code (4 atoms): 57 s on 16 vCPUs (AMD EPYC).", "r²SCAN+rVV10 relaxation of a slab in our DFT code, 7 runs (84 to 174 atoms): 80 to 813 s each on 16 vCPUs (AMD EPYC).", "r²SCAN+rVV10 single point of a slab in our DFT code, 3 runs (174 atoms): 302 to 453 s each on 60 vCPUs (AMD EPYC, Intel Xeon).", "r²SCAN+rVV10 single point of a slab in our DFT code, 4 runs (84 to 90 atoms): 126 to 230 s each on 16 vCPUs (AMD EPYC, Intel Xeon)."]}